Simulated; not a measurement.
{"property": "nucleation of a metal on a surface: a small cluster, flat against heaped", "metal": "Al", "atoms": 3, "substrate": "TiN(111), with a full layer of O in the places of the next N", "series": ["Al clusters on TiN(111), with a full layer of O in the places of the next N, by the number of atoms", "Clusters of 3 atoms on TiN(111), with a full layer of O in the places of the next N, by the metal", "Clusters of 3 Al atoms, by the substrate"], "slab": "The slab was cut from the bulk crystal, with 7 atomic layers, of which 4 are Ti. The lowest 3 are held at the bulk's places. A held layer of O covers its back. Its cell has 108 atoms. The full, ordered layer is an idealised ending.", "method": "Plane-wave PAW DFT, with a dipole correction, a 3×3 k-mesh and 0.15 eV of Gaussian smearing, from which the energies are extrapolated to none. r²SCAN+rVV10 (cutoff 570 eV) chose the structures. RPBE (510 eV) and PBEsol (510 eV) relaxed those again wherever they give a value, with no wider search. All are on r²SCAN+rVV10's lattice. In the DFT code each final energy had a search for lower electronic states with collinear spins, which doesn't try every magnetic order. There is no spin–orbit, zero-point or thermal term, and no vibrations were calculated. The free atom is in each method's lowest state, which needn't be the real atom's.", "search": "The learned potentials PET-MAD-S v1.6.0 and PET-OMat-S v1.0.0 (with D3) and a third one relaxed 370 random, grown and altered starts, and any that split or came within 4.3 Å of its periodic image was dropped. r²SCAN+rVV10 at 450 eV on a 2×2 k-mesh shifted off Γ began to relax 18 of their low structures, and went on with 6, of which 2 had the full settings. A potential also chose some of the relaxations' steps, but every structure here ends on DFT's own forces (at most 0.06 eV/Å, or 0.08 in the other relaxed methods).", "definitions": "A cluster is heaped if an atom sits on top of others, or stands over 1.2 Å above one and clearly further from the slab, so an upright one counts. Any other is called flat, and can be tilted, puckered or even three-dimensional. Either may be a saddle. One under which a bond of the slab has parted counts apart, as reacted. Reactions, alloying and defects weren't searched for. But for their difference, the energies are of the lower of flat and heaped, and a positive binding is a gain.", "known_errors": "This method missed our own marks against measurements. In r²SCAN+rVV10, dimers' binding on metals had a median error of 47% (0.09 eV; always guessing the measured median gives 34%), too strong in 6 of 14, with the right sign in 10 of 11 changes over 0.1 eV. Lone atoms' binding, nearly all on metals, had a median error of 26% (0.53 eV; always guessing the measured median gives 15%), too strong in 21 of 26, with the right sign in 48 of 62 changes over 0.1 eV. Whether the flat cluster of six is the lower gave the observed wetting in 50 of 59 pairs, and wrongly said 'wets' in 9 and 'does not wet' in 0, while guessing that metals alone are wetted gets 50. No nitride, silica or passivated face was among these. A search of twice the effort from another seed, on 25 random pairs of this sort, ended over 0.1 eV lower for 8 of 129 structures and as much higher for 1 (by at most 1.2 eV, or 11% of that one's binding against free atoms). It found 6 forms that the first hadn't, and missed 3. With a denser mesh (and a metal one layer thicker) or a wider sheet, the binding per atom of 12 clusters of four against free atoms moved by at most 0.09 eV (2%). Heaped less flat moved by at most 0.11 eV (10% of its mean size), but for one case whose new search missed the lowest heap, by 2.0 eV.", "energies_eV": {"heaped less flat, for the whole cluster (positive if flat is lower)": {"r²SCAN+rVV10": 0.37, "RPBE": 0.21, "PBEsol": 0.6}, "binding per atom, against lone adatoms": {"r²SCAN+rVV10": -0.26, "RPBE": -0.15, "PBEsol": -0.14}, "binding of the last atom, against a lone adatom": {"r²SCAN+rVV10": -0.37, "RPBE": -0.19, "PBEsol": -0.23}, "energy per atom over the bulk metal": {"r²SCAN+rVV10": 0.26, "RPBE": 0.3, "PBEsol": 0.21}, "binding per atom, against free atoms": {"r²SCAN+rVV10": 3.48, "RPBE": 2.85, "PBEsol": 3.6}}, "agreement_on_the_sign": {"heaped less flat, for the whole cluster (positive if flat is lower)": "all 3 methods agree", "binding per atom, against lone adatoms": "all 3 methods agree"}, "structures_in_r²SCAN+rVV10": {"surface_cell_ang": [[10.35, 0.0], [-5.17, 8.96]], "flat": {"shape": "planar", "raised_atoms": 0, "distances_between_neighbours_ang": [2.89, 2.9], "each_atom's_nearest_in_the_slab_ang": ["O 1.84, O 1.85, O 1.90", "O 1.82", "O 1.84, O 1.85, O 1.90"], "heights_over_the_clean_slab's_highest_atom_but_H_ang": [1.2, 1.79, 1.2], "largest_move_of_a_slab_atom_but_H_ang": 0.43, "bader_charge_e": 4.36, "atoms'_Hirshfeld_moments_muB": [0.2, 0.0, -0.2], "moment_of_the_cell_muB": 0.0, "work_function_eV": 4.19, "binding_within_the_cluster_lifted_off_and_frozen_eV": 3.17, "binding_of_that_frozen_cluster_to_the_slab_eV": 7.26, "distance_to_its_periodic_image_ang": 6.2, "atoms_from_its_middle_ang": ["Al -2.49 -1.17 -0.20", "Al 0.23 -0.41 0.39", "Al 2.26 1.57 -0.20"], "nearest_slab_atoms_ang": ["O 0.66 -1.14 -1.22", "O 3.19 0.37 -1.24", "O -1.92 -2.58 -1.24", "O -1.89 0.21 -1.28", "O 0.77 1.74 -1.28", "O 3.11 3.01 -1.10", "O -4.16 -1.19 -1.10", "Ti -0.99 -1.21 -2.53", "Ti 1.54 0.25 -2.53", "Ti 1.54 3.32 -2.40", "Ti -3.65 0.33 -2.40", "Ti 4.18 1.79 -2.38", "Ti -3.65 -2.73 -2.38", "N -2.76 -1.20 -3.59", "N 2.42 1.79 -3.59"]}, "heaped": {"shape": "planar", "raised_atoms": 1, "distances_between_neighbours_ang": [2.61, 2.61, 3.07], "each_atom's_nearest_in_the_slab_ang": ["O 1.82, O 1.83, O 1.98", "O 3.14", "O 1.82, O 1.83, O 1.98"], "heights_over_the_clean_slab's_highest_atom_but_H_ang": [1.22, 3.32, 1.22], "largest_move_of_a_slab_atom_but_H_ang": 0.3, "bader_charge_e": 3.53, "atoms'_Hirshfeld_moments_muB": [0.1, 0.7, 0.1], "moment_of_the_cell_muB": 0.9, "work_function_eV": 4.08, "binding_within_the_cluster_lifted_off_and_frozen_eV": 3.98, "binding_of_that_frozen_cluster_to_the_slab_eV": 6.08, "distance_to_its_periodic_image_ang": 7.8, "atoms_from_its_middle_ang": ["Al -1.31 -0.80 -0.70", "Al -0.04 0.07 1.40", "Al 1.35 0.73 -0.70"], "nearest_slab_atoms_ang": ["O 2.02 2.09 -1.70", "O -2.82 -0.71 -1.70", "O 2.07 -0.59 -1.75", "O -0.52 -2.08 -1.75", "O -0.37 0.65 -1.66", "Ti 3.08 0.78 -2.96", "Ti -2.21 -2.28 -2.96", "Ti 0.43 -0.75 -3.05", "Ti 0.39 2.33 -2.96", "Ti -2.21 0.82 -2.96"]}}, "lone_adatom": {"binding_against_the_free_atom_eV": {"r²SCAN+rVV10": 3.73, "RPBE": 3.01, "PBEsol": 3.74}, "in_r²SCAN+rVV10": {"each_atom's_nearest_in_the_slab_ang": ["O 1.86, O 1.86, O 1.86"], "heights_over_the_clean_slab's_highest_atom_but_H_ang": [1.17], "largest_move_of_a_slab_atom_but_H_ang": 0.23, "bader_charge_e": 1.81, "atoms'_Hirshfeld_moments_muB": [0.7], "moment_of_the_cell_muB": 0.9, "work_function_eV": 5.03}}, "free_atom's_unpaired_electrons": {"r²SCAN+rVV10": 1.0, "RPBE": 1.0, "PBEsol": 1.0}, "bulk_metal_cohesive_energy_eV": {"r²SCAN+rVV10": 3.74, "RPBE": 3.16, "PBEsol": 3.81}, "clean_slab_in_r²SCAN+rVV10": {"work_function_eV": 5.64}, "other_runs": "Those of the lone adatom, the clean slab and the other references are in this pair's record of two atoms, and each smaller cluster's in its own.", "run_times": ["relaxations with a learned potential, and not DFT, 4 runs (111 atoms): 2 to 16 s each on one shared H100.", "search for a cluster's structures on the learned potential PET-MAD-S v1.6.0 (111 atoms): 321 s on 8 vCPUs (Intel Xeon).", "search for a cluster's structures on the learned potential PET-OMat-S v1.0.0 (111 atoms): 514 s on 8 vCPUs (AMD EPYC).", "r²SCAN+rVV10 points of a first look at a cluster, in the DFT code, 8 runs (111 atoms): 74 to 251 s each on 8 vCPUs (AMD EPYC, AMD EPYC 9755, Intel Xeon).", "r²SCAN+rVV10 points of a first look at a cluster (first steps chosen on PET-MAD-S v1.6.0, corrected to them), in the DFT code, 6 runs (111 atoms): 90 to 267 s each on 8 vCPUs (AMD EPYC, AMD EPYC 9755, Intel Xeon).", "r²SCAN+rVV10 points of a first look at a cluster (first steps chosen on PET-OMat-S v1.0.0, corrected to them), in the DFT code, 4 runs (111 atoms): 92 to 115 s each on 8 vCPUs (AMD EPYC, AMD EPYC 9755).", "r²SCAN+rVV10 points that relax a cluster (first steps chosen on PET-OMat-S v1.0.0, corrected to them), in the DFT code, 2 runs (111 atoms): 115 to 159 s each on 8 vCPUs (AMD EPYC 9755).", "r²SCAN+rVV10 points that relax a cluster (first steps chosen on PET-MAD-S v1.6.0, corrected to them), in the DFT code, 2 runs (111 atoms): 79 to 145 s each on 8 vCPUs (AMD EPYC).", "r²SCAN+rVV10 points that relax a cluster, with the search for lower states (first steps chosen on PET-OMat-S v1.0.0, corrected to them), in the DFT code (111 atoms): 5,386 s on 32 vCPUs (AMD EPYC).", "r²SCAN+rVV10 points that relax a cluster, with the search for lower states (first steps chosen on PET-MAD-S v1.6.0, corrected to them), in the DFT code (111 atoms): 1,778 s on 32 vCPUs (AMD EPYC 9755).", "RPBE points that relax a cluster, with the search for lower states (first steps chosen on PET-OMat-S v1.0.0, corrected to them), in the DFT code (111 atoms): 353 s on 32 vCPUs (Intel Xeon).", "PBEsol points that relax a cluster, with the search for lower states (first steps chosen on PET-OMat-S v1.0.0, corrected to them), in the DFT code (111 atoms): 319 s on 32 vCPUs (AMD EPYC).", "r²SCAN+rVV10 single points of a cluster lifted off its slab, with the search for lower states, in the DFT code, 2 runs (3 atoms): 170 to 425 s each on 8 vCPUs (AMD EPYC, Intel Xeon).", "RPBE points that relax a cluster, with the search for lower states (first steps chosen on PET-MAD-S v1.6.0, corrected to them), in the DFT code (111 atoms): 409 s on 32 vCPUs (AMD EPYC).", "PBEsol points that relax a cluster, with the search for lower states (first steps chosen on PET-MAD-S v1.6.0, corrected to them), in the DFT code (111 atoms): 274 s on 32 vCPUs (AMD EPYC)."]}